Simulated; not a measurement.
{"formula": "Cs2HfAt6", "space_group": "Fm-3m", "property": "relaxed structure and formation energy", "method": {"name": "r²SCAN+rVV10", "program": "our DFT code", "known_error": "On compounds with a large volume per atom in our tests, it missed measured formation enthalpies by 0.06 eV per atom and volumes by 1.7% on average."}, "notes": ["A learned potential took the relaxation's first steps, and DFT finished it. No distortion of lower symmetry was looked for, except any that an order of spins or orbitals brings, so the crystal may be unstable against one.", "The values with spin–orbit coupling rest on a further run, with no atom moved. All the others leave it out. In our tests on six compounds, our DFT code and VASP differed by 0.01 eV per atom on average in the coupling's effect on the formation energy.", "The hull is built from a list of measured and predicted phases of these elements, in the same method. Most of those were relaxed by a learned potential and then loosely by DFT, which in a few left the potential's cell as it was.", "Our list of phases has no other structure of this formula, so none was compared.", "Nearly all the compounds of At from which the hull is built are copies of like elements' compounds, so a missing competing phase is likelier than usual.", "Spin–orbit coupling, left out unless a result names it, is strong in At. In our r²SCAN tests it raised four astatides' formation energies by 0.2 eV per At atom, lowered KAtF₄'s by as much, and narrowed the astatides' gaps by up to 0.9 eV.", "Astatine has no stable isotope, so this crystal is radioactive.", "The gap in r²SCAN+rVV10 is typically 20 to 30% too narrow, by our tests.", "With spin–orbit coupling a gap in r²SCAN+rVV10 is usually too narrow, so it needn't be nearer the real one than the gap without."], "values": {"formation_energy_eV_per_atom": -1.197, "energy_above_hull_meV_per_atom": 0, "band_gap_eV": 2.0, "gap_is_direct": false, "least_direct_gap_eV": 2.03, "density_g_per_cm3": 6.77, "volume_Å3_per_atom": 46.43, "magnetic_order": "none", "formation_energy_with_spin_orbit_eV_per_atom": -1.076, "band_gap_with_spin_orbit_eV": 1.39, "least_direct_gap_with_spin_orbit_eV": 1.39, "dimensions_of_bonding": 3, "is_polar": false, "nearest_neighbours_Å": {"Hf–At": 2.94, "Cs–At": 4.2}, "neighbours": {"Cs": "12 At at 4.20 Å [CsAt₁₂ cuboctahedron]", "Hf": "6 At at 2.94 Å [HfAt₆ octahedron]", "At": "1 Hf at 2.94 Å and 4 Cs at 4.20 Å"}, "lowest_mixture_of_other_formulas": [{"formula": "CsHf2At9", "space_group": "P2/c", "share_of_atoms": 0.667, "formation_energy_eV_per_atom": -0.902, "structure_is_by_analogy": true}, {"formula": "CsAt", "space_group": "Pm-3m", "share_of_atoms": 0.333, "formation_energy_eV_per_atom": -1.614, "structure_is_by_analogy": true}], "energy_above_that_mixture_meV_per_atom": -57}, "structure": {"cell": {"a": 11.868}, "sites": [["Cs", "8c", 0.25, 0.25, 0.25], ["Hf", "4a", 0, 0, 0], ["At", "24e", 0.2479, 0, 0]], "relaxed_in": "r²SCAN+rVV10", "before_relaxation": {"source": "a guess, made by putting other elements into another crystal's structure, with its cell estimated from like compounds, by learned potentials and a fit to DFT's volumes", "space_group": "Fm-3m", "cell": {"a": 11.961}, "sites": [["Cs", "8c", 0.25, 0.25, 0.25], ["Hf", "4a", 0, 0, 0], ["At", "24e", 0.2482, 0, 0]]}}, "notes_on_the_results": {"notes": ["The formation energy is relative to bcc Cs, hcp Hf and solid At₂ (a calculated form, as the solid has never been made).", "The relaxed crystal is itself among the listed phases, one built by analogy with a form of Cs₂HfI₆.", "No moments survive from a start with parallel spins.", "The band gap is indirect, from Γ to X. The least direct gap lies at Γ."]}, "run_times": {"relaxation_and_ground_state": ["The learned potential PET-MAD, first guess at the structure, which DFT may not use (9 atoms): 6 s on 4 vCPUs (AMD EPYC).", "Our DFT code, r²SCAN+rVV10 single point, 2 runs (9 atoms): 23 s (16 k-points) and 46 s (3×3×3 k-mesh, spin-polarised) on 4 vCPUs (Intel Xeon).", "Our DFT code, r²SCAN+rVV10 relaxation (9 atoms, 3×3×3 k-mesh, 15 steps): 4.5 min on 4 vCPUs (Intel Xeon).", "Our DFT code, r²SCAN+rVV10 relaxation (9 atoms, 5×5×5 k-mesh, 2 steps): 17 s on 16 vCPUs (Intel Xeon).", "Our DFT code, r²SCAN+rVV10 single point with band energies, 2 runs (9 atoms, 3×3×3 k-mesh): 38 s (bands at 22 k-points) and 39 s (bands at 15 k-points) on 4 vCPUs (Intel Xeon).", "Our DFT code, r²SCAN+rVV10+SOC single point with band energies, 2 runs (9 atoms, 16 k-points): 82 s (bands at 8 k-points) and 3.0 min (with a search for the band edges over many further k-points) on 16 vCPUs (Intel Xeon).", "Together these used 1.7 vCPU-hours."]}}